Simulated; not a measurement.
{"material": "P4/nmm BaZrN₂(001) on Pnma YF₃(010)", "family": "junctions of semiconductors and insulators", "design": {"substrate": "YF3", "film": "BaZrN2", "fit": 1}, "method": "One abrupt interface between two stoichiometric slabs in vacuum, at 0 K, with the film strained to the substrate. Indices are on the axes of each space group's standard setting. Each crystal was relaxed beforehand in r²SCAN+rVV10 in VASP. The learned potential PET-MAD ranked its faces and endings, and with D3 chose the arrangement, and but for magnetic metals and some other magnets set the film's thinning and inner displacements and each slab's far face, which DFT holds as they are. r²SCAN+rVV10 in our DFT code (PAW, 480 eV, dipole correction) relaxed up to 6 Å on each side of the interface, and the same atoms of each slab alone, for up to three pairs of endings. The values are those of the pair with the highest work of separation less the cost of its two cuts, which is the potential's less what the bare slabs gain in DFT. Band edges are those of the unstrained bulk crystals in HSE06, plus any spin–orbit shift from r²SCAN in VASP, lined up by the atoms' potentials in each slab's middle, and followed to the interface along any field there.", "check_against_measurements": {"summary": "The valence offsets were compared with published measurements on 103 pairs, whatever face was measured, and the conduction offsets on 40, many of them derived from measured gaps. They were 0.91 and 0.93 eV off (root mean square). Half of the valence offsets were within 0.38 eV, but 19 missed by over 1 eV, and the worst by 3.9 eV. Sorted afterwards, those with a face that is said to be made neutral by a partly filled plane, or with a warning of a field, did no better than predicting no change, and those with a gap of over 6 eV were about 1.2 eV off. The work and the dipole are unchecked. About a fifth of the library was added after this comparison: most of its magnets, ordered alloys and semimetals, every crystal of over 24 atoms, and those with Pr, Nd or a noble gas.", "properties": {"valence offset": {"bar": "missed, with a mean error in a change of 0.92 eV, against a bar of 0.35 and 1.76 for predicting no change", "least_change_taken_as_resolved": "0.95 eV"}, "conduction offset": {"bar": "missed, with a mean error in a change of 0.70 eV, against a bar of 0.35 and 1.42 for predicting no change", "least_change_taken_as_resolved": "0.95 eV"}}}, "warnings": ["Nothing tests how far the two crystals would react in time, or whether this interface could be grown. Other faces, endings or oxygen contents can give very different values."], "substrate": {"formula": "YF3", "space_group": "Pnma", "lattice_lengths_A": [6.37, 6.835, 4.34], "face": "(010)", "cells_in_the_ending": 1, "outer_planes_before_relaxing": "F₂, Y₂F₂ at 1.3 Å, F₂ at 2.6 Å", "on_the_relaxed_bare_face": "each element's outermost atom lies at a depth of 0.0 Å for F and 1.3 Å for Y", "hse06_gap_eV": 10.31, "r2scan_rvv10_gap_without_spin_orbit_coupling_eV": 8.72, "spin_orbit_coupling_included": true, "bare_ionisation_energy_eV": 10.79, "bare_electron_affinity_eV": 0.48}, "film": {"formula": "BaZrN2", "space_group": "P4/nmm", "lattice_lengths_A": [4.163, 4.163, 8.362], "face": "(001)", "cells_in_the_ending": 1, "outer_planes_before_relaxing": "BaN, Zr at 2.2 Å, N₂ at 2.9 Å", "on_the_relaxed_bare_face": "each element's outermost atom lies at a depth of 0.0 Å for Ba, 0.2 Å for N and 2.2 Å for Zr", "note": "The lattice lengths are the unstrained crystal's, and the bare levels the strained film's.", "hse06_gap_eV": 1.98, "r2scan_rvv10_gap_without_spin_orbit_coupling_eV": 1.43, "spin_orbit_coupling_included": true, "bare_ionisation_energy_eV": 3.01, "bare_electron_affinity_eV": 1.03}, "fit": "3 cells of BaZrN₂(001) on 2 of YF₃(010), with [100] along [001], in 55.3 Å² and 168 atoms; the film is strained by +4.2% and +2.0% in the plane and −2.7% along its normal", "values": {"valence_offset_eV": 7.34, "conduction_offset_eV": -0.99, "work_of_separation_J_per_m2": 0.43, "shortest_distance_across_A": 2.69, "interface_dipole_eV": -0.44, "alignment": "straddling (type I), with the lower conduction edge in BaZrN₂ and the higher valence edge in BaZrN₂"}, "standard_errors": {}, "definitions": {"valence_offset_eV": "The film's valence edge less the substrate's.", "conduction_offset_eV": "The film's conduction edge less the substrate's.", "work_of_separation_J_per_m2": "The energy to part the interface into two relaxed slabs, with the film still strained.", "shortest_distance_across_A": "The shortest distance between an atom of the substrate and one of the film.", "interface_dipole_eV": "How far joining raises the film's levels against the substrate's, from where a common vacuum level puts them."}, "search": ["the learned potential PET-MAD, with D3's dispersion, relaxed 32 placings, and has a work of separation of 0.80 J/m² for this one", "YF₃ ends, before relaxing and in one cell of its face, in F₂, Y₂F₂ at 1.3 Å, F₂ at 2.6 Å", "BaZrN₂ ends, before relaxing and in one cell of its face, in BaN, Zr at 2.2 Å, N₂ at 2.9 Å"], "other_endings": [], "bonding": "shortest distance across 2.69 Å (Ba–F, the film's atom first); contacts within 1.17 times their covalent radii and 0.7 Å of both atoms' shortest: Ba–F 5.4 per nm² at 2.69–2.84 Å", "structure": {"cell_A": [[4.34, 0.0, 0.0], [0.0, 12.739, 0.0], [0.0, 0.0, 57.6]], "symbols": "F F Y Y F F F F F F Y Y F F F F F F Y Y F F F F F F Y Y F F F F F F Y Y F F F F F F Y Y F F F F F F Y Y F F F F F F Y Y F F F F F F Y Y F F F F F F Y Y F F F F F F Y Y F F F F F F Y Y F F F F Ba N Zr N N Zr N Ba Ba N Zr N N Zr N Ba Ba N Zr N N Zr N Ba Ba N Zr N N Zr N Ba Ba N Zr N N Zr N Ba Ba N Zr N N Zr N Ba Ba N Zr N N Zr N Ba Ba N Zr N N Zr N Ba Ba N Zr N N Zr N Ba", "substrate_atoms": 96, "positions_from_the_learned_potential_A": [[2.77, 4.19, 6.59], [3.74, 1.01, 6.59], [4.0, 5.56, 7.85], [2.51, 2.38, 7.85], [0.45, 3.32, 7.81], [1.73, 0.13, 7.81], [3.79, 1.05, 9.17], [2.72, 4.24, 9.17], [0.52, 5.33, 10.01], [1.65, 2.14, 10.01], [0.27, 0.84, 11.3], [1.89, 4.02, 11.3], [3.97, 3.05, 11.31], [2.54, 6.23, 11.31], [1.66, 2.13, 12.59], [0.51, 5.31, 12.59], [2.68, 4.24, 13.45], [3.83, 1.06, 13.45], [4.07, 5.54, 14.73], [2.44, 2.35, 14.73], [0.37, 3.32, 14.73], [1.8, 0.13, 14.73], [3.83, 1.06, 16.0], [2.68, 4.24, 16.0], [0.51, 5.31, 16.87], [1.66, 2.13, 16.87], [0.27, 0.83, 18.14], [1.9, 4.02, 18.14], [3.97, 3.05, 18.14], [2.54, 6.24, 18.14], [1.66, 2.13, 19.42], [0.51, 5.31, 19.42], [2.68, 4.24, 20.28], [3.83, 1.06, 20.28], [4.07, 5.53, 21.51], [2.44, 2.33, 21.51], [0.36, 3.31, 21.6], [1.81, 0.11, 21.59], [3.83, 1.03, 22.88], [2.67, 4.23, 22.84], [0.5, 5.31, 23.72], [1.65, 2.1, 23.72], [0.3, 0.85, 24.97], [1.85, 4.0, 24.9], [3.89, 3.07, 25.04], [2.6, 6.23, 25.07], [1.51, 2.25, 26.33], [0.64, 5.3, 26.31], [2.77, 10.56, 6.59], [3.74, 7.38, 6.59], [4.0, 11.93, 7.85], [2.51, 8.74, 7.85], [0.45, 9.69, 7.81], [1.73, 6.5, 7.81], [3.79, 7.42, 9.17], [2.72, 10.61, 9.17], [0.52, 11.7, 10.01], [1.65, 8.51, 10.01], [0.27, 7.21, 11.3], [1.89, 10.39, 11.3], [3.97, 9.42, 11.31], [2.54, 12.6, 11.31], [1.66, 8.5, 12.59], [0.51, 11.68, 12.59], [2.68, 10.61, 13.45], [3.83, 7.43, 13.45], [4.07, 11.91, 14.73], [2.44, 8.72, 14.73], [0.37, 9.69, 14.73], [1.8, 6.5, 14.73], [3.83, 7.43, 16.0], [2.68, 10.61, 16.0], [0.51, 11.68, 16.87], [1.66, 8.5, 16.87], [0.27, 7.2, 18.14], [1.9, 10.39, 18.14], [3.97, 9.42, 18.14], [2.54, 12.61, 18.14], [1.66, 8.5, 19.42], [0.51, 11.68, 19.42], [2.68, 10.61, 20.28], [3.83, 7.43, 20.28], [4.08, 11.89, 21.52], [2.43, 8.71, 21.53], [0.37, 9.68, 21.6], [1.81, 6.5, 21.6], [3.82, 7.42, 22.88], [2.69, 10.6, 22.9], [0.54, 11.69, 23.77], [1.63, 8.51, 23.76], [0.31, 7.17, 24.97], [1.86, 10.39, 25.0], [3.9, 9.44, 25.13], [2.62, 12.63, 25.16], [1.55, 8.52, 26.33], [0.64, 11.8, 26.36], [3.36, 1.99, 51.01], [1.18, 4.11, 50.75], [1.18, 4.11, 48.79], [3.35, 4.11, 48.14], [1.18, 1.99, 48.06], [3.35, 1.99, 47.42], [3.35, 1.99, 45.45], [1.18, 4.12, 45.31], [3.35, 1.99, 42.78], [1.18, 4.11, 42.64], [1.18, 4.12, 40.67], [3.35, 4.12, 40.01], [1.18, 1.99, 39.95], [3.35, 1.99, 39.29], [3.35, 1.99, 37.31], [1.18, 4.12, 37.18], [3.35, 1.99, 34.64], [1.18, 4.11, 34.51], [1.19, 4.11, 32.52], [3.37, 4.1, 31.91], [1.19, 1.98, 31.84], [3.36, 1.98, 31.17], [3.42, 1.96, 29.22], [0.82, 4.07, 28.81], [3.36, 10.48, 51.01], [1.18, 12.6, 50.75], [1.18, 12.61, 48.79], [3.35, 12.6, 48.14], [1.18, 10.48, 48.06], [3.35, 10.48, 47.42], [3.35, 10.48, 45.45], [1.18, 12.61, 45.31], [3.35, 10.48, 42.78], [1.18, 12.61, 42.64], [1.18, 12.61, 40.67], [3.35, 12.61, 40.01], [1.18, 10.48, 39.95], [3.35, 10.48, 39.29], [3.35, 10.48, 37.31], [1.18, 12.61, 37.18], [3.35, 10.48, 34.64], [1.18, 12.61, 34.51], [1.18, 12.6, 32.53], [3.35, 12.6, 31.93], [1.18, 10.48, 31.84], [3.35, 10.49, 31.17], [3.24, 10.5, 29.23], [1.37, 12.61, 28.87], [3.36, 6.23, 51.01], [1.18, 8.36, 50.75], [1.18, 8.36, 48.79], [3.35, 8.36, 48.14], [1.18, 6.24, 48.06], [3.35, 6.24, 47.42], [3.35, 6.24, 45.45], [1.18, 8.36, 45.31], [3.35, 6.24, 42.78], [1.18, 8.36, 42.64], [1.18, 8.36, 40.67], [3.35, 8.36, 40.01], [1.18, 6.24, 39.95], [3.35, 6.24, 39.29], [3.35, 6.24, 37.31], [1.18, 8.36, 37.18], [3.35, 6.24, 34.64], [1.18, 8.36, 34.51], [1.18, 8.36, 32.53], [3.34, 8.36, 31.91], [1.18, 6.24, 31.85], [3.35, 6.23, 31.18], [3.36, 6.27, 29.24], [1.39, 8.32, 28.96]], "relaxed_positions_A": [[2.77, 4.19, 6.59], [3.74, 1.01, 6.59], [4.0, 5.56, 7.85], [2.51, 2.38, 7.85], [0.45, 3.32, 7.81], [1.73, 0.13, 7.81], [3.79, 1.05, 9.17], [2.72, 4.24, 9.17], [0.52, 5.33, 10.01], [1.65, 2.14, 10.01], [0.27, 0.84, 11.3], [1.89, 4.02, 11.3], [3.97, 3.05, 11.31], [2.54, 6.23, 11.31], [1.66, 2.13, 12.59], [0.51, 5.31, 12.59], [2.68, 4.24, 13.45], [3.83, 1.06, 13.45], [4.07, 5.54, 14.73], [2.44, 2.35, 14.73], [0.37, 3.32, 14.73], [1.8, 0.13, 14.73], [3.83, 1.06, 16.0], [2.68, 4.24, 16.0], [0.51, 5.31, 16.87], [1.66, 2.13, 16.87], [0.27, 0.83, 18.14], [1.9, 4.02, 18.14], [3.97, 3.05, 18.14], [2.54, 6.24, 18.14], [1.66, 2.13, 19.42], [0.51, 5.31, 19.42], [2.68, 4.24, 20.28], [3.83, 1.06, 20.28], [4.06, 5.55, 21.55], [2.45, 2.34, 21.55], [0.37, 3.32, 21.55], [1.8, 0.13, 21.56], [3.82, 1.04, 22.85], [2.68, 4.24, 22.81], [0.53, 5.32, 23.66], [1.63, 2.11, 23.66], [0.31, 0.85, 25.0], [1.86, 3.99, 24.92], [3.9, 3.06, 24.95], [2.6, 6.22, 24.99], [1.53, 2.24, 26.24], [0.63, 5.27, 26.22], [2.77, 10.56, 6.59], [3.74, 7.38, 6.59], [4.0, 11.93, 7.85], [2.51, 8.74, 7.85], [0.45, 9.69, 7.81], [1.73, 6.5, 7.81], [3.79, 7.42, 9.17], [2.72, 10.61, 9.17], [0.52, 11.7, 10.01], [1.65, 8.51, 10.01], [0.27, 7.21, 11.3], [1.89, 10.39, 11.3], [3.97, 9.42, 11.31], [2.54, 12.6, 11.31], [1.66, 8.5, 12.59], [0.51, 11.68, 12.59], [2.68, 10.61, 13.45], [3.83, 7.43, 13.45], [4.07, 11.91, 14.73], [2.44, 8.72, 14.73], [0.37, 9.69, 14.73], [1.8, 6.5, 14.73], [3.83, 7.43, 16.0], [2.68, 10.61, 16.0], [0.51, 11.68, 16.87], [1.66, 8.5, 16.87], [0.27, 7.2, 18.14], [1.9, 10.39, 18.14], [3.97, 9.42, 18.14], [2.54, 12.61, 18.14], [1.66, 8.5, 19.42], [0.51, 11.68, 19.42], [2.68, 10.61, 20.28], [3.83, 7.43, 20.28], [4.07, 11.9, 21.58], [2.44, 8.73, 21.58], [0.37, 9.69, 21.56], [1.8, 6.52, 21.56], [3.82, 7.43, 22.86], [2.7, 10.6, 22.89], [0.56, 11.69, 23.73], [1.62, 8.51, 23.72], [0.31, 7.16, 25.01], [1.86, 10.38, 25.07], [3.91, 9.42, 25.08], [2.62, 12.63, 25.06], [1.57, 8.49, 26.27], [0.64, 11.81, 26.3], [3.34, 1.97, 50.86], [1.16, 4.1, 50.59], [1.16, 4.1, 48.63], [3.34, 4.1, 47.99], [1.16, 1.98, 47.9], [3.33, 1.98, 47.27], [3.33, 1.98, 45.3], [1.16, 4.1, 45.16], [3.33, 1.98, 42.63], [1.17, 4.1, 42.49], [1.16, 4.1, 40.51], [3.33, 4.1, 39.86], [1.16, 1.98, 39.79], [3.33, 1.98, 39.13], [3.33, 1.98, 37.16], [1.16, 4.1, 37.02], [3.33, 1.98, 34.49], [1.17, 4.1, 34.35], [1.17, 4.1, 32.38], [3.36, 4.1, 31.72], [1.17, 1.97, 31.66], [3.35, 1.97, 31.0], [3.42, 1.94, 29.04], [0.84, 4.11, 28.81], [3.34, 10.47, 50.86], [1.16, 12.59, 50.59], [1.16, 12.59, 48.63], [3.34, 12.59, 47.99], [1.16, 10.47, 47.9], [3.33, 10.47, 47.27], [3.33, 10.47, 45.3], [1.16, 12.6, 45.16], [3.33, 10.47, 42.63], [1.17, 12.59, 42.49], [1.16, 12.6, 40.51], [3.33, 12.6, 39.86], [1.16, 10.47, 39.79], [3.33, 10.47, 39.13], [3.33, 10.47, 37.16], [1.16, 12.6, 37.02], [3.33, 10.47, 34.49], [1.17, 12.59, 34.35], [1.16, 12.59, 32.38], [3.33, 12.59, 31.73], [1.16, 10.47, 31.65], [3.33, 10.48, 30.98], [3.2, 10.48, 29.03], [1.31, 12.63, 28.86], [3.34, 6.22, 50.86], [1.16, 8.34, 50.59], [1.16, 8.35, 48.63], [3.34, 8.35, 47.99], [1.16, 6.22, 47.9], [3.33, 6.22, 47.27], [3.33, 6.23, 45.3], [1.16, 8.35, 45.16], [3.33, 6.23, 42.63], [1.17, 8.35, 42.49], [1.16, 8.35, 40.51], [3.33, 8.35, 39.86], [1.16, 6.23, 39.79], [3.33, 6.23, 39.13], [3.33, 6.23, 37.16], [1.16, 8.35, 37.02], [3.33, 6.23, 34.49], [1.17, 8.35, 34.35], [1.16, 8.35, 32.39], [3.32, 8.35, 31.72], [1.16, 6.23, 31.66], [3.33, 6.22, 31.0], [3.35, 6.25, 29.05], [1.33, 8.34, 28.94]], "largest_force_eV_per_A": 0.076}, "run_times": ["structure search with the learned potential PET-MAD and D3 (168 atoms): 435 s on 16 vCPUs (AMD EPYC).", "r²SCAN+rVV10 potentials and edges of a bulk crystal in our DFT code, 2 runs (8 to 16 atoms): 4 to 5 s each on 16 vCPUs (AMD EPYC).", "HSE06 band edges of a bulk crystal in our DFT code, 2 runs (8 to 16 atoms): 9 to 23 s each on 16 vCPUs (AMD EPYC, Intel Xeon).", "r²SCAN+rVV10 relaxation of a slab in our DFT code, 3 runs (72 to 168 atoms): 73 to 1,804 s each on 16 vCPUs (AMD EPYC, Intel Xeon).", "r²SCAN+rVV10 single point of a slab in our DFT code, 3 runs (72 to 168 atoms): 45 to 322 s each on 16 vCPUs (AMD EPYC, Intel Xeon)."]}